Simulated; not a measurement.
{"formula": "Ba3Sc2(PO4)4", "space_group": "P2_1/c", "property": "orbital make-up of the electronic states", "method": {"name": "r²SCAN, with Löwdin's projections of the states", "program": "our DFT code", "known_error": "In our tests on 61 crystals, our DFT code and VASP agreed within 0.05 eV on a centre and 1 point on a share nine times in ten, but another choice of orbitals often changes a share by 10 to 60% of itself, and typically moves a centre by 0.1 eV, or by 0.3 for an early metal's d and 0.7 for a metal's p."}, "notes": ["Our DFT code projects the states on free atoms' orbitals, made orthogonal by Löwdin's method, and our own script averages over energy, so counts and shares are approximate.", "A shell's centre is the mean energy of the middle 80% of its filled states, over all its element's atoms, and its marks are the means around their 10% and 90% points. Its count includes its share of the bonds, so a formally empty shell has one too.", "What a shell has below the lowest energy that is counted, as in the 2s bands of N, O and F, is left out, so its count can be short.", "Energies are from the valence-band top, and states are counted down to −12 eV, or −17 for Ba 5p. A shell may have gaps between its marks, so its centre is a mean and needn't be a level. Weight in a distant band can pull a mark far out, and the centre too.", "The shares of the highest filled and the lowest empty state are means over any states that are degenerate with them. Those within 0.3 eV can differ, since a flatter band nearby can outweigh that state.", "The rest of the states lies in shells that aren't named, such as most elements' outer s, or in no orbital, as between the atoms. Most metals' empty p shells aren't projected on, so their neighbours' counts and shares take in part of that weight.", "The empty d shell of Ba is projected on for the shares, and not for the counts.", "The d shells of Ba and Sc are wide enough to take in part of the neighbours' states, so their weight in the filled states can be too high.", "These states are calculated without spin–orbit coupling, which would split Ba 5p.", "The remaining notes are on the crystal's structure and ground state.", "The gap in r²SCAN is typically 20 to 30% too narrow, by our tests."], "values": {"filled_shells": {"Ba 5p": {"electrons_per_atom": 5.9, "centre_eV": -10.33, "lower_mark_eV": -10.6, "upper_mark_eV": -8.9}, "Sc 3d": {"electrons_per_atom": 1.1, "centre_eV": -3.25, "lower_mark_eV": -6.4, "upper_mark_eV": -0.7}, "P 3p": {"electrons_per_atom": 1.0, "centre_eV": -4.68, "lower_mark_eV": -5.4, "upper_mark_eV": -2.7}, "O 2p": {"electrons_per_atom": 5.1, "centre_eV": -2.39, "lower_mark_eV": -5.7, "upper_mark_eV": -0.3}}, "shares_within_0.3_eV_of_the_valence_band_top_percent": {"O 2p": 96, "Ba 5d": 1, "Sc 3d": 1, "the rest": 2}, "shares_within_0.3_eV_of_the_conduction_band_bottom_percent": {"Sc 3d": 86, "O 2p": 6, "Ba 5d": 3, "P 3p": 2, "the rest": 3}, "shares_of_the_highest_filled_state_percent": {"O 2p": 98, "Sc 3d": 1, "the rest": 1}, "shares_of_the_lowest_empty_state_percent": {"Sc 3d": 86, "O 2p": 4, "Ba 5d": 3, "P 3p": 3, "the rest": 4}}, "structure": {"cell": {"a": 8.897, "b": 9.665, "c": 9.151, "beta": 115.1}, "sites": [["Ba", "2a", 0, 0, 0], ["Ba", "4e", 0.2701, 0.1701, 0.451], ["Sc", "4e", 0.2567, 0.6251, 0.2613], ["P", "4e", 0.0345, 0.6392, 0.8563], ["P", "4e", 0.4133, 0.5861, 0.6846], ["O", "4e", 0.0459, 0.0006, 0.7254], ["O", "4e", 0.0852, 0.7123, 0.7334], ["O", "4e", 0.0911, 0.2314, 0.6175], ["O", "4e", 0.1857, 0.6016, 0.0125], ["O", "4e", 0.3081, 0.6131, 0.5038], ["O", "4e", 0.329, 0.0275, 0.2386], ["O", "4e", 0.4074, 0.0465, 0.7835], ["O", "4e", 0.4295, 0.721, 0.7831]], "relaxed_in": "r²SCAN", "starting_structure": "a guess, made by putting other elements into another crystal's structure, and relaxing or resizing it with learned potentials"}, "ground_state": {"method": "r²SCAN", "program": "our DFT code", "energy_above_hull_meV_per_atom": 0, "magnetic_order": "none"}, "notes_on_the_results": {"notes": ["The highest energy at which Ba 5p holds most of the states is −9.85 eV, and the next band begins 2.10 eV above that."]}, "run_times": {"this_property": ["Our DFT code, r²SCAN single point with density of states, 2 runs (50 atoms, 3×3×3 k-mesh, 294-point k-mesh for the density of states): 2.6 to 3.0 min each on 16 vCPUs (AMD EPYC).", "Of these, the runs added for the analysis of the shells (methods run: r²SCAN) used 41 vCPU-minutes.", "Of these, the runs added for the analysis of the band edges (methods run: r²SCAN) used 47 vCPU-minutes.", "A calculation may also rest on runs that weren't added for it."]}}